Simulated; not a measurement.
{"formula": "Mg2Ag3Ge", "space_group": "P6_3/mmc", "property": "plasma frequency and Fermi velocity", "method": {"name": "r²SCAN", "program": "The DFT code and BoltzTraP2 26.3.1", "known_error": "In our tests on 28 metals, its plasma frequencies missed the measured ones by 13% in the median and were mostly too high, most of all in the magnets Fe and FeSn, at 1.7 and 2.6 times the measured."}, "notes": ["BoltzTraP2 interpolated the bands from 1296 irreducible k-points. The sums over the Fermi surface are at 300 K, without spin–orbit coupling. The plasma frequency is Drude's, unscreened. All electrons are taken to have one mean free path λ, which isn't calculated. Correlations that make electrons heavier are left out."], "structure": {"cell": {"a": 5.493, "c": 8.51}, "sites": [["Mg", "4f", "1/3", "2/3", 0.0594], ["Ag", "6h", 0.8301, 0.6602, 0.25], ["Ge", "2a", 0, 0, 0]], "relaxed_in": "r²SCAN", "starting_structure": "a guess, made by putting other elements into another crystal's structure, and relaxing or resizing it with learned potentials"}, "values": {"plasma_frequency_eV": 4.96, "rms_fermi_velocity_1e5_m_per_s": 8.77, "resistivity_times_mean_free_path_1e-16_ohm_m2": 18.1, "lowest_plasma_frequency_eV": 4.16, "highest_plasma_frequency_eV": 6.28, "resistivity_times_mean_free_path_along_best_axis_1e-16_ohm_m2": 11.6, "resistivity_times_mean_free_path_along_worst_axis_1e-16_ohm_m2": 25.1}, "ground_state": {"method": "r²SCAN", "program": "dft", "energy_above_hull_meV_per_atom": 99, "magnetic_order": "none"}, "notes_on_the_results": {"notes": ["The plasma frequency is 4.16 eV in the ab plane and 6.28 along c, with a root mean square of 4.96. On their own k-mesh, these sums have 0.23 states per eV and atom at the Fermi level.", "The resistivity times λ is 25.1 × 10⁻¹⁶ Ω m² in the ab plane and 11.6 along c, with a harmonic mean of 18.1."]}, "run_times": {"this_property": ["r²SCAN single point with band energies (12 atoms, 245 k-points, bands at 48 k-points): 36 s on 4 vCPUs (Intel Xeon).", "r²SCAN single point with band energies, 8 runs (12 atoms, 245 k-points): from 4 s (bands at 95 k-points) to 37 s (bands at 1,296 k-points) on 16 vCPUs, summing to 3.1 min.", "BoltzTraP2, band interpolation and Boltzmann transport, 5 runs (12 atoms, 5 bands): from 9 s (95 irreducible k-points) to 23 s (1,296 irreducible k-points) on 4 vCPUs (AMD EPYC), summing to 63 s.", "Together these used 56 vCPU-minutes."]}}